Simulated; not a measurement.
{"property": "segregation of a dopant, solute or vacancy to a planar fault", "host": "Si", "host_structure": "hexagonal-diamond", "fault": "I3 (T2) stacking fault on (0 0 0 1)", "guest": "O on a site of Si, neutral", "series": ["Guests on sites of Si at the I3 (T2) stacking fault on (0 0 0 1) in hexagonal-diamond Si"], "definition": "A segregation energy is that of the cell with the guest at a site, less that with it at the reference, 14.6 Å from the fault's middle. A negative one means that the fault binds the guest. The record is for this charge alone, which needn't be the stable one.", "method": "r²SCAN in VASP 6.6.1, with plane waves and PAW, in a fixed periodic cell of 240 sites, in which the faults lie 32 Å apart and the guest 13.3 Å from its images. The learned potential PET-MAD, which knows no charge, relaxed 24 starts, with the guest or its neighbours pushed off each site. r²SCAN relaxed every atom, from each ideal site and from a form off it, and from six pushes of the guest or a neighbour, shaken and without symmetry. It took the PAW files Si and O, and our own optimiser moved the atoms. Any Bader charges are critic2's, on VASP's grid, and any moments are within the PAW spheres. The plane waves had a cutoff of 500 eV, with Gaussian smearing of 0.01 eV, and energies are taken to zero width. The k-mesh was 2×2×1, shifted off Γ. Each final structure was run with and without spin, unless it had closed shells and a gap of over 0.4 eV, and the lower state kept. HSE06 and PBEsol repeated the main sites as single points on r²SCAN's structures, at 500 and 500 eV. The structures were scaled by 0.999 for PBEsol, which brings the pure host to that functional's own volume. HSE06 began from r²SCAN's spin, at the one k-point (¼, ¼, ¼) and with a coarser grid for the orbitals, and its energies add r²SCAN's change from those to its own mesh and grid. There is no spin–orbit coupling, and no vibration or temperature. Neighbours are listed out to 2.87 Å, or to 1.22 times the nearest one's distance if that is more. The clean fault's and the perfect crystal's values are from smaller cells, with their own meshes and cutoffs.", "known_errors": "No segregation energy has been checked against a measurement. Wider or longer cells moved ten guests' energies by 0.003 eV (3%) on average, and at most by 0.019. A search with about three times the starts, and harder shakes, changed one of 32 cases drawn at random by over 0.01 eV: an interstitial H, by 0.08. None of those guests had a lone pair. Any checks and tests that are quoted were made in another program, our DFT code, on like cells. On 33 cases in semiconductors, the two programs' segregation energies differed on average by 0.005 eV (2%) in r²SCAN and 0.004 (2%) in HSE06, and at most by 0.04 of 1.5 eV.", "segregation_energy_on_the_site_nearest_the_fault's_middle_eV": {"r2SCAN": 0.044, "HSE06": 0.02, "PBEsol": 0.036}, "lowest_site_near_the_fault": {"height_ang": -1.98, "segregation_energy_eV": {"r2SCAN": 0.009, "HSE06": 0.0, "PBEsol": 0.021}}, "sites": [{"height_ang": -1.19, "segregation_energy_eV": {"r2SCAN": 0.044, "HSE06": 0.02, "PBEsol": 0.036}, "r2SCAN": {"without_the_guest": {"stacking": "hexagonal", "neighbours_ang": "3 Si at 2.349, 1 Si at 2.372"}, "neighbours_ang": "2 Si at 1.692", "move_off_the_site_ang": 1.07, "bader_charge_e": -1.7, "gap_on_a_mesh_that_misses_the_band_edges_eV": 0.56}}, {"height_ang": -1.98, "segregation_energy_eV": {"r2SCAN": 0.009, "HSE06": 0.0, "PBEsol": 0.021}, "r2SCAN": {"without_the_guest": {"stacking": "cubic", "neighbours_ang": "4 Si at 2.350"}, "neighbours_ang": "2 Si at 1.688", "move_off_the_site_ang": 1.03, "bader_charge_e": -1.7, "gap_on_a_mesh_that_misses_the_band_edges_eV": 0.52}}, {"height_ang": -4.33, "segregation_energy_eV": {"r2SCAN": 0.014}, "r2SCAN": {"without_the_guest": {"stacking": "cubic", "neighbours_ang": "4 Si at 2.350"}, "neighbours_ang": "2 Si at 1.688", "move_off_the_site_ang": 1.03, "bader_charge_e": -1.7, "gap_on_a_mesh_that_misses_the_band_edges_eV": 0.54}}, {"height_ang": -5.13, "segregation_energy_eV": {"r2SCAN": 0.046}, "r2SCAN": {"without_the_guest": {"stacking": "hexagonal", "neighbours_ang": "3 Si at 2.349, 1 Si at 2.371"}, "neighbours_ang": "2 Si at 1.692", "move_off_the_site_ang": 1.07, "bader_charge_e": -1.7, "gap_on_a_mesh_that_misses_the_band_edges_eV": 0.53}}, {"height_ang": -13.83, "segregation_energy_eV": {"r2SCAN": 0.0}, "r2SCAN": {"without_the_guest": {"stacking": "hexagonal", "neighbours_ang": "3 Si at 2.351, 1 Si at 2.369"}, "neighbours_ang": "2 Si at 1.690", "move_off_the_site_ang": 1.01, "bader_charge_e": -1.7, "gap_on_a_mesh_that_misses_the_band_edges_eV": 0.59}}, {"height_ang": 14.63, "role": "the reference", "stands_at_eV": 0.0, "r2SCAN": {"without_the_guest": {"stacking": "hexagonal", "neighbours_ang": "3 Si at 2.351, 1 Si at 2.369"}, "neighbours_ang": "2 Si at 1.691", "move_off_the_site_ang": 1.0, "bader_charge_e": -1.7, "gap_on_a_mesh_that_misses_the_band_edges_eV": 0.58}}], "change_in_the_fault's_energy_for_each_percent_of_those_sites_mJ_per_m2": {"about": "It's an estimate for dilute guests spread at random, with no segregation. One part sums the energies on the 8 atomic planes of Si nearest the fault, and is uncertain by about 0.5, from the reference alone. The other is from the fault's own stress, as each per cent changes the lattice by −0.19%, taken as alike along all axes.", "r2SCAN": 5.1, "its_parts": {"from_the_sites": 2.9}}, "relaxation_volume_at_the_reference_from_the_cell's_pressure_r2SCAN_ang3": -11.5, "clean_fault_r2SCAN": {"energy_mJ_per_m2": -84.4, "expansion_along_the_normal_ang": -0.052, "volume_for_each_site_ang3": 20.08}, "perfect_crystal_r2SCAN": {"space_group": "P6_3/mmc (194)", "unstrained_cell_to_which_the_indices_refer": {"a_ang": 3.829, "b_ang": 3.829, "c_ang": 6.337, "alpha": 90.0, "beta": 90.0, "gamma": 120.0}, "bulk_modulus_at_fixed_shape_and_sites_GPa": 97, "unstrained_gap_on_its_own_denser_mesh_eV": 0.62}, "structures_r2SCAN": {"about": "The atoms are those nearest the guest, in Å from it, with z along the fault's normal.", "cell_ang": [[11.487, -6.632, 0.0], [0.0, 13.264, 0.0], [0.0, 0.0, 31.632]], "at_a_height_of_-1.19_ang": ["O 0.000 0.000 0.000", "Si -1.136 -1.227 -0.258", "Si 0.495 1.597 -0.259", "Si 2.570 -1.485 0.110", "Si 0.976 -0.564 2.792", "Si -1.236 2.909 0.606", "Si -3.138 -0.386 0.606", "Si -1.217 -1.500 -2.579", "Si 0.690 1.802 -2.580", "Si -3.151 1.818 -0.188", "Si -1.216 0.701 -3.386", "Si 2.523 2.710 0.590", "Si -1.086 -3.540 0.590", "Si 2.557 -1.477 -2.332", "Si 0.813 1.658 3.673", "Si -1.030 -1.534 3.674", "Si -3.011 -0.451 2.969", "Si -1.115 2.832 2.968", "Si 2.619 0.677 -3.291", "Si 0.722 -2.608 -3.290"], "at_the_reference": ["O 0.000 0.000 0.000", "Si -0.459 0.252 1.606", "Si 1.124 -0.661 -1.079", "Si -0.854 2.493 -1.453", "Si -2.595 -0.527 -1.451", "Si 1.337 -0.788 2.646", "Si 3.145 0.408 -0.557", "Si 1.204 -2.945 -0.557", "Si -0.646 2.497 2.444", "Si -2.497 -0.712 2.443", "Si 3.204 0.371 1.803", "Si 1.266 -2.984 1.803", "Si 1.088 -0.641 -3.560", "Si 1.114 3.606 -0.627", "Si -2.579 -2.788 -0.627", "Si 1.244 3.679 1.735", "Si -2.578 -2.940 1.736", "Si 3.102 2.609 -1.389", "Si -0.722 -4.012 -1.389"]}, "run_times": ["r²SCAN relaxation of the perfect crystal, in VASP (4 atoms): 144 s on 16 vCPUs (AMD EPYC).", "r²SCAN relaxation of a fault, with single points of it and of the perfect crystal, in VASP (20 atoms): 182 s on 32 vCPUs (AMD EPYC).", "a search of a guest's sites and forms on the learned potential PET-MAD (240 atoms): 171 s on 16 vCPUs (AMD EPYC).", "r²SCAN runs of the wide cell without a guest, in VASP, 2 runs (240 atoms): 1,322 to 2,358 s each on 32 vCPUs (AMD EPYC).", "r²SCAN relaxation and single point of a guest at one site, in VASP, 48 runs (240 atoms): 7,513 to 40,042 s each on 32 vCPUs (AMD EPYC, Intel Xeon).", "HSE06 single points on r²SCAN's structures, in VASP, 3 runs (240 atoms): 3,832 to 5,715 s each on 32 vCPUs (AMD EPYC, Intel Xeon).", "PBEsol search for the perfect crystal's volume, in VASP (4 atoms): 27 s on 16 vCPUs (AMD EPYC).", "PBEsol single points on r²SCAN's structures, in VASP, 3 runs (240 atoms): 618 to 2,718 s each on 32 vCPUs (AMD EPYC, Intel Xeon)."]}